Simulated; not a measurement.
{"formula": "FrSr2Ta3O10", "space_group": "P4/mmm", "property": "Bader charges", "method": {"name": "r²SCAN, with Bader's analysis of the density", "program": "our DFT code", "known_error": "In our tests on over 100 crystals, our DFT code's and VASP's mean charges of an element differed by 0.01 e in the median, and by about 0.3 e at most, in perchlorates, where our DFT code's match a calculation with all the electrons."}, "notes": ["Sites are numbered by element in the order of the structure's list, and are given only where an element's atoms differ by 0.05 e or more.", "A Bader charge is not an oxidation state: in a salt it's usually smaller, and in an alloy it also counts how the atoms share the space.", "Our own script averages the atoms' charges, and gives any maximum of the density on a bond between two like atoms of a non-metal or metalloid to those atoms.", "The values leave out spin–orbit coupling.", "The remaining notes are on the crystal's structure and ground state.", "Nearly all the compounds of Fr from which the hull is built are copies of like elements' compounds, so a missing competing phase is likelier than usual.", "The gap in r²SCAN is typically 20 to 30% too narrow, by our tests."], "values": {"mean_charges_e": {"Fr": 0.91, "Sr": 1.64, "Ta": 2.97, "O": -1.31}, "charges_of_unlike_sites_e": {"Ta1": 3.01, "Ta2": 2.95, "O1": -1.35, "O2": -1.15, "O3": -1.38, "O4": -1.34}, "mean_basin_volumes_Å3": {"Fr": 37.5, "Sr": 15.8, "Ta": 9.3, "O": 14.5}}, "structure": {"cell": {"a": 3.94, "c": 15.601}, "sites": [["Fr", "1a", 0, 0, 0], ["Sr", "2g", 0, 0, 0.357], ["Ta", "1d", 0.5, 0.5, 0.5], ["Ta", "2h", 0.5, 0.5, 0.2214], ["O", "2e", 0, 0.5, 0.5], ["O", "2h", 0.5, 0.5, 0.1079], ["O", "2h", 0.5, 0.5, 0.3748], ["O", "4i", 0, 0.5, 0.2474]], "relaxed_in": "r²SCAN", "starting_structure": "a guess, made by putting other elements into another crystal's structure, with its cell estimated from like compounds, by learned potentials and a fit to DFT's volumes"}, "ground_state": {"method": "r²SCAN", "program": "our DFT code", "energy_above_hull_meV_per_atom": 0, "magnetic_order": "none"}, "run_times": {"this_property": ["Our DFT code, r²SCAN single point with Bader charges (16 atoms, 196 k-points): 38 s on 4 vCPUs (Intel Xeon)."]}}